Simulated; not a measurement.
{"formula": "UOAt", "space_group": "P4/nmm", "property": "effective masses", "method": {"name": "r²SCAN+rVV10 without spin–orbit coupling or phonons, as the bare bands' conductivity masses, averaged over each edge's carriers at 300 K", "program": "The DFT code and BoltzTraP2 26.3.1"}, "notes": ["A carrier's mass is the harmonic mean over directions.", "The distance to the next band is the least at one k-point, among the states within 0.1 eV of the edge.", "The masses are averaged over magnetic domains.", "A density-of-states mass is that of one band with both spins which would hold as many carriers.", "The moments are held in their order, which a real crystal may have lost at 300 K. Another order, even of nearly the same energy, can halve or double a heavy mass.", "In reality an actinide's 5f bands are much changed by spin–orbit coupling and by correlation, which are left out, so the figures for any edge that is made of them are only a rough guide.", "The remaining notes are on the crystal's structure and ground state.", "Nearly all the compounds of At from which the hull is built are copies of like elements' compounds, so a missing competing phase is likelier than usual.", "Spin–orbit coupling, left out unless a result names it, is strong in At. In our r²SCAN tests it raised four astatides' formation energies by 0.2 eV per At atom, lowered KAtF₄'s by as much, and narrowed the astatides' gaps by up to 0.9 eV.", "A partly filled 5f shell has several states in r²SCAN, and a calculation can end in one that is up to 0.1 eV per atom above the lowest, with another gap and another ranking of the magnetic orders.", "The ground state's moments on uranium are the spins alone, without the orbital moments that spin–orbit coupling brings. The real moments on uranium, and their order, may be quite different, or they may vanish.", "r²SCAN puts the filled 5f levels of uranium too high and the empty ones too low, so the real gap may be much wider than r²SCAN's.", "With spin–orbit coupling a gap in r²SCAN+rVV10 is usually too narrow, so it needn't be nearer the real one than the gap without.", "r²SCAN+rVV10 can choose the wrong magnetic order, or give one to a crystal that really has none."], "caution": "Some of these results are doubtful; see the notes after them.", "structure": {"origin_choice": 2, "cell": {"a": 4.071, "c": 9.523}, "sites": [["U", "2c", 0.25, 0.25, 0.1271], ["O", "2a", 0.75, 0.25, 0], ["At", "2c", 0.25, 0.25, 0.6697]], "relaxed_in": "r²SCAN+rVV10", "starting_structure": "a guess, made by putting other elements into another crystal's structure, with its cell estimated from like compounds, by learned potentials and a fit to DFT's volumes"}, "values": {"electron_mass_mₑ": 1.2, "electron_masses_by_direction_mₑ": {"in the ab plane": 0.9, "along c": 2.9}, "electron_density_of_states_mass_mₑ": 1.2, "effective_density_of_conduction_states_at_300_K_per_cm3": 3.2e+19, "conduction_bottom_at": "Γ", "distance_to_the_next_conduction_band_of_its_spin_eV": 0.04, "distance_to_the_conduction_bottom_of_the_other_spin_eV": 0.31, "hole_mass_mₑ": 3.8, "hole_masses_by_direction_mₑ": {"in the ab plane": 2.6, "along c": 40}, "hole_density_of_states_mass_mₑ": 3.9, "effective_density_of_valence_states_at_300_K_per_cm3": 2e+20, "valence_top_at": "M", "distance_to_the_next_valence_band_of_its_spin_eV": 0.0, "distance_to_the_valence_top_of_the_other_spin_eV": 2.68}, "ground_state": {"method": "r²SCAN+rVV10", "program": "dft", "energy_above_hull_meV_per_atom": 0, "magnetic_order": "ferromagnetic", "kind_of_order_is_decided_in_this_method": false}, "notes_on_the_results": {"notes": ["The gap of these bands, 0.64 eV, is well under HSE06's, 1.43, so their edges may be other states than the real ones, or have other shapes.", "The remaining notes are on the crystal's structure and ground state.", "The magnetic order is undecided, since an order that lay near or below parallel spins in rougher runs has no final run on this structure.", "A distortion to a lower symmetry strains the crystal by up to 0.3% and shifts atoms by up to 0.03 Å, which is averaged out in the structure that is given."], "on_the_method": {"known_error": "We have no test on magnets or on bands as narrow as its holes', whose masses depend strongly on the functional, and whose real carriers often hop as small polarons."}}, "run_times": {"this_property": ["r²SCAN+rVV10 single point with band energies, 6 runs (6 atoms, 252 k-points, spin-polarised): from 2.9 min (bands at 64 k-points) to 5.8 min (bands at 320 k-points) on 16 vCPUs, summing to 25 min.", "r²SCAN+rVV10 single point with band energies (6 atoms, 252 k-points, bands at 1 k-point, spin-polarised): 19 min on 4 vCPUs (Intel Xeon).", "BoltzTraP2, band interpolation and Boltzmann transport (6 atoms, 10 bands, 649 irreducible k-points): 25 s on 4 vCPUs (AMD EPYC).", "Together these used 8.1 vCPU-hours."]}}